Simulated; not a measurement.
{"reaction": "GeCl2(CH3)2 + Al(CH3)3 → GeCl(CH3)3 + Al(CH3)2Cl", "what": "Exchange of ligands in the gas: Cl on Ge changes places with CH3 on the Al of Al(CH3)3.", "about": "One reaction of two uncharged molecules in the gas. The first is a precursor for atomic layer or chemical vapour deposition, a fragment of one or the product of its earlier exchanges, and the other a co-reactant, etchant, by-product or radical that it may meet. Such reactions run where doses overlap, and are only analogues of those on a surface. The reaction was listed by rule, so the same pair may react faster in another way, and its molecules may never have been made. Each is taken as a monomer, though some, such as BH3 and many of Al's, dimerise. Formulas show which atoms are joined, and no multiple bonds.", "method": {"program": "PySCF 2.15.1, in Gaussian basis sets with density fitting. Elements beyond Kr have scalar-relativistic core potentials, and lighter ones no relativity.", "search": "The learned potential OrbMol-v2 searched each molecule's shapes, conformers and spins. It sought the path from random guesses with the bonds half made, and by drawing the free molecules together, and followed each saddle down on both sides. Isomers of one complex are taken to interconvert freely.", "structures": "The lowest few forms of each molecule and the lowest path's saddles were relaxed in ωB97X-D3(BJ), in def2-TZVP with def2-SVP on C and H. So were that path's intermediates, and the reactants' complex and the deepest one where the potential binds them by over 34 kJ/mol, in one whole spin. That functional also gave the harmonic vibrations (by finite differences), the dipoles, the Mayer bond orders and the Hirshfeld charges, whose free atoms are spherical, spin-restricted Hartree–Fock ones.", "energies": "Single points on those structures in def2-TZVPD, with no counterpoise correction. ωB97M-V is the main method, and each molecule has the spin that is lowest in it. Open shells are unrestricted, and so is a singlet saddle, pair's complex or molecule with a partly filled d shell, where ωB97X-D3(BJ) finds that lower. Those states were tested for stability only in that functional, from which the others start. The d⁰ molecules of Cr, Ru and Os were tested too, unless a doubt says otherwise, but are taken as open shells only where all four functionals prefer that by 8 kJ/mol or more, since exact exchange favours it. Other singlet molecules are restricted and untested. r²SCAN has no exact exchange, and usually puts barriers too low. Spin–orbit coupling is left out, but for the levels of free O, OH and halogen atoms, which are from separate first-order PBE0 runs in our DFT code.", "CCSD(T)": "On restricted Hartree–Fock orbitals with a frozen core, in def2-TZVPP, plus MP2's change on going to def2-QZVPP. It isn't extrapolated to a complete basis. Transition metals' outer s and p shells, and the d shells of Ga to Br and In to I, are correlated in these valence bases with no counterpoise correction, which overbinds their saddles and complexes (by up to 26 kJ/mol, or 39%, in a few tests in MP2).", "thermal_terms": "Ideal gases at 1 bar, of rigid rotors with unscaled harmonic vibrations, each in one conformer. The entropy of modes under about 100 cm⁻¹ is damped by Grimme's formula. All the methods share these terms.", "rates": "Transition-state theory from the free reactants over each saddle, with Eckart's tunnelling. That is in series with their meeting, as hard spheres 5 Å across, and with the products' parting, by detailed balance with such a meeting (or for a single product, with its falling apart at kT/h). They're forward rates, in the limit of high pressure, with any complex in a steady state. An error of 10 kJ/mol changes one eightfold at 300 °C. The shared entropies' error can be tenfold too, and isn't in the spread."}, "known_errors": ["Against measurements on small molecules, ωB97M-V missed three of our five marks. Its reaction enthalpies are off by 7 kJ/mol on average (8%) in 27 cases with no transition metal, which passed, and by 20 (24%) in 14 with one, which missed. Its 16 rates of abstraction are off threefold on average, which passed. Its 12 other rates are off twentyfold, and their changes between like cases by 106%, which missed. The worst are its only two of transition metals: Ti(NMe2)4 with NH3 is ten million times too slow, for no known reason, and Fe(CO)4 with H2, which changes spin, 20,000 times too fast. Its 20 activation energies are off by 7 kJ/mol (42%), which missed. In that order CCSD(T), which lacks that Ti case, is off by 6%, 16%, elevenfold, eightfold and 21%. Four more cases have no calculated rate. Nearly all the rates are of silanes and germanes, and none is of Mo, W, Ru, Rh or Ir, nor of an exchange between centres, a silylation, an addition to an oxo or a transfer of O.", "In 47 random cases with a rate, most of them small, a separate search from other random starts gave one over ten times higher in 1 (2%), by 300,000 times, and over ten times lower in 2.", "DFT refines only the potential's lowest saddle for a stage, unless that fails. "], "molecules": {"GeCl2(CH3)2": {"spin": "singlet", "reacting_bonds": ["Ge–Cl 2.15 Å, order 1.01"], "charges_e": ["Ge +0.43"], "dipole_D": 3.23, "symmetry_number": 2}, "Al(CH3)3": {"spin": "singlet", "reacting_bonds": ["Al–C 1.96 Å, order 1.05"], "dipole_D": 0.01, "symmetry_number": 6}, "GeCl(CH3)3": {"spin": "singlet", "reacting_bonds": ["Ge–C 1.94 Å, order 1.07"], "charges_e": ["Ge +0.42"], "dipole_D": 2.94, "symmetry_number": 3}, "Al(CH3)2Cl": {"spin": "singlet", "reacting_bonds": ["Al–Cl 2.11 Å, order 1.14"], "charges_e": ["Al +0.58"], "dipole_D": 2.18, "symmetry_number": 2}}, "reaction_enthalpy_at_298_K_kJ_mol": {"ωB97M-V": -83.2, "PW6B95-D3(BJ)": -82.0, "PBE0-D3(BJ)": -82.2, "r²SCAN-D4": -83.1, "CCSD(T)": -88.4, "range": "6.4 kJ/mol, 8% of their mean size", "signs": "agree"}, "of_which_zero_point_kJ_mol": 4.3, "reaction_entropy_at_298_K_J_mol_K": 0.0, "ωB97M-V_reaction_free_energy_at_1_bar_kJ_mol": {"100 °C": -83.5, "200 °C": -83.8, "300 °C": -84.1, "400 °C": -84.4}, "paths": [{"whole_spin": "singlet", "tries": 128, "path": "The lowest found. A lower one may exist.", "stages": [{"saddle_between": "the reactants' complex and the products' complex, by descents on the potential, whose saddle is like this one", "imaginary_mode_cm-1": "189i", "enthalpy_over_the_free_reactants_at_298_K_kJ_mol": {"ωB97M-V": 57.0, "PW6B95-D3(BJ)": 48.6, "PBE0-D3(BJ)": 52.5, "r²SCAN-D4": 50.6, "range": "8.4 kJ/mol, 16% of their mean size", "signs": "agree"}, "of_which_zero_point_kJ_mol": 8.4, "entropy_at_298_K_J_mol_K": -194.7, "parting": ["Ge–Cl 2.39 Å, order 0.57", "Al–C 2.03 Å, order 0.78"], "forming": ["Ge–C 2.65 Å, order 0.31", "Al–Cl 2.33 Å, order 0.55"], "charge_on_the_first_reactants_atoms_e": 0.15, "structure_Å": "C 0.00 0.00 0.00; H 1.04 -0.09 0.33; H -0.05 0.43 -1.01; H -0.54 0.66 0.69; Ge -0.84 -1.75 -0.03; C 0.10 -3.15 -0.96; H -0.42 -3.39 -1.90; H 0.16 -4.05 -0.34; H 1.12 -2.80 -1.18; Cl -2.66 -1.17 -1.09; Cl -0.06 -2.12 2.20; Al -2.34 -2.50 2.43; C -3.13 -0.71 2.41; H -2.70 0.00 1.68; H -4.21 -0.77 2.17; H -3.04 -0.25 3.41; C -2.58 -3.67 3.98; H -1.96 -4.58 3.92; H -3.63 -4.00 4.08; H -2.32 -3.15 4.92; C -2.48 -3.67 0.77; H -2.38 -3.65 -0.32; H -2.00 -4.59 1.14; H -3.57 -3.77 0.92"}], "lowest_complexes_found": [{"what": "the products' complex", "enthalpy_over_the_free_reactants_at_298_K_kJ_mol": {"ωB97M-V": -141.4, "PW6B95-D3(BJ)": -141.1, "PBE0-D3(BJ)": -141.4, "r²SCAN-D4": -140.1, "range": "1.3 kJ/mol, 1% of their mean size", "signs": "agree"}, "entropy_at_298_K_J_mol_K": -166.0, "parting": ["Ge–Cl 3.77 Å, order 0.03", "Al–C 3.94 Å, order 0.00"], "forming": ["Ge–C 1.93 Å, order 1.10", "Al–Cl 2.16 Å, order 0.97"], "other_bonds_between_the_two": ["Cl–Al 2.45 Å, order 0.42"], "charge_on_the_first_reactants_atoms_e": 0.05}, {"what": "the reactants' complex", "enthalpy_over_the_free_reactants_at_298_K_kJ_mol": {"ωB97M-V": -37.2, "PW6B95-D3(BJ)": -38.7, "PBE0-D3(BJ)": -37.7, "r²SCAN-D4": -36.3, "range": "2.4 kJ/mol, 6% of their mean size", "signs": "agree"}, "entropy_at_298_K_J_mol_K": -156.8, "parting": ["Ge–Cl 2.20 Å, order 0.84", "Al–C 1.97 Å, order 1.02"], "forming": ["Ge–C 3.75 Å, order 0.00", "Al–Cl 2.56 Å, order 0.32"], "charge_on_the_first_reactants_atoms_e": 0.25}]}], "rates": {"°C": [100, 200, 300, 400], "log10_rate_constant_cm3_per_molecule_and_s": {"ωB97M-V": [-24.5, -22.6, -21.3, -20.4], "PW6B95-D3(BJ)": [-23.4, -21.7, -20.6, -19.8], "PBE0-D3(BJ)": [-23.9, -22.1, -20.9, -20.1], "r²SCAN-D4": [-23.6, -21.9, -20.8, -19.9], "range": [1.1, 0.9, 0.7, 0.6]}, "ωB97M-V_log10_chance_per_collision": [-15.0, -13.2, -11.9, -11.0], "ωB97M-V_limited_at_300_°C_by": "a saddle", "ωB97M-V_tunnelling_factor_at_the_highest_saddle": [1.0, 1.0, 1.0, 1.0]}, "run_times": ["search over shapes, conformers and spins, with the learned potential OrbMol-v2, 4 runs (10 to 14 atoms): 20 to 28 s each on 4 vCPUs (AMD EPYC, Intel Xeon).", "ωB97X-D3(BJ) relaxations and vibrations, and single points in four functionals, in PySCF, 2 runs (11 to 14 atoms): 275 to 395 s each on 8 vCPUs (AMD EPYC, Intel Xeon).", "ωB97X-D3(BJ) relaxations and vibrations, and single points in four functionals, in PySCF, 2 runs (10 to 13 atoms): 141 to 320 s each on 4 vCPUs (AMD EPYC).", "search for a reaction's path, with the learned potential OrbMol-v2, 2 runs (24 atoms): 784 to 967 s each on 16 vCPUs (AMD EPYC).", "ωB97X-D3(BJ) saddle search and vibrations, and single points in four functionals, in PySCF (24 atoms): 1,830 s on 16 vCPUs (AMD EPYC).", "ωB97X-D3(BJ) relaxation of a complex, its vibrations, and single points in four functionals, in PySCF, 2 runs (24 atoms): 2,648 to 2,704 s each on 16 vCPUs (Intel Xeon).", "CCSD(T) in a triple-zeta basis, and MP2 in that and a quadruple-zeta one, in PySCF, 2 runs (11 to 14 atoms): 703 to 957 s each on 16 vCPUs (AMD EPYC, Intel Xeon).", "CCSD(T) in a triple-zeta basis, and MP2 in that and a quadruple-zeta one, in PySCF, 2 runs (10 to 13 atoms): 167 to 398 s each on 8 vCPUs (AMD EPYC)."]}